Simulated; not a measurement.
{"title": "Diffusion of F through CsCl-type RuSi, as an interstitial", "series": ["F in silicides, between the sites", "Light impurities in CsCl-type RuSi, between the sites"], "method": "Plane-wave PAW DFT in VASP 6.6.1, in a neutral periodic cell of the ideal crystal, of fixed size, with no spin–orbit coupling. The supercells have no spin, though PBEsol tested the guest's main structures for a moment. The learned potentials PET-OMat-S 1.0 and PET-MAD-S 1.6 proposed structures and shaped the optimiser's steps, and give none of the values. r²SCAN relaxed them with quicker settings: a coarse 2×2×2 k-mesh, a smearing of 0.2 eV, a cutoff of 400 eV, and softer PAW datasets, some with fewer semicore shells. Those also gave the guest's force constants, by central differences with the host held still. Its final energies are single points at 500 eV, with the recommended or harder datasets, on a 5×5×5 mesh in the coarse mesh's density (Harris's energy), extrapolated from a smearing of 0.1 eV to none. For those each structure was given any symmetry that it had within 0.1 Å, and stretched to those datasets' lattice, which was relaxed at 800 eV. r²SCAN+rVV10, PBEsol and RPBE gave single points at those structures on the coarse mesh, stretched to each one's own lattice (for r²SCAN+rVV10 only to first order, by the pressure), and take r²SCAN's correction for the mesh and its force constants. Each relaxed its own gases and elements.", "search": "Between them the potentials found 11 forms and tried 98 paths. r²SCAN's runs on those that could matter numbered 7 for single points, 1 for relaxations and 4 for searches for saddles. Each new saddle that converged was followed down to its ends. Twenty random cases were searched again, harder and from another seed but with the same potentials. They gave no path that was over 0.02 eV (1%) lower. The guest may push out a host atom that stays near, but the crystal has no other defect. In a real film, grain boundaries are often much faster than the lattice.", "definitions": "A migration barrier is the highest saddle of the lowest path found on which the guest can travel without end in those directions, over its lowest form. Directions are on the conventional cell's three axes. The diffusivity is a lone interstitial's, from harmonic transition-state theory for each hop found, summed over the crystal's network of them. It counts only the guest's own vibrations, and leaves out the host's, tunnelling, recrossing, expansion, melting and changes of phase. The theory fails where a barrier is under a few kT, and an error of 0.1 eV is 0.75 decades at 400 °C. The activation energy and D₀ are those of the tangent to ln D against 1/kT. The permeability is the interstitials' steady flux times a film's thickness, with 1 bar of each named gas on one side and no guest on the other. It assumes a dilute solution, surfaces in equilibrium with the gases, and that no compound of the guest forms, so under a reactive gas it's only a coefficient, to be scaled down to the guest's real activity. A relaxation volume is the defect's swelling of the crystal at a fixed shape: the rise in the cell's pressure times its volume, over the bulk modulus for an even scaling of the perfect crystal. A free crystal's can differ much where the crystal is anisotropic or its atoms shift under pressure, and a small one even in sign. The strain energy is roughly what the even swelling would release, and hasn't been taken off.", "known_errors": "We found no sound measurement for this sort of guest and host, so these values are unchecked. In tests, a still finer mesh moved barriers by up to 0.04 eV (3%) in eight cases, harder datasets at 600 eV by up to 0.01 eV (1%) in six, and a self-consistent density by as much in five. The fine mesh's own correction can be 0.2 eV (about 10%), so the path that the coarse one chose may not be quite the lowest. The cell's size wasn't tested. Relaxation volumes come from the coarse mesh, and were up to 12% off for five interstitials, and probably about 20% for copper's vacancy, though one doubtful test gave 50%. A hop that seemed to lie well under the highest had only one single point, which can miss its top.", "host": {"name": "CsCl-type RuSi", "structure": "CsCl type", "space_group": "Pm-3m (221)", "r²SCAN lattice constants, Å": [2.916, 2.916, 2.916], "r²SCAN bulk modulus, under a uniform stretch with no relaxation, GPa": 280, "supercell": "108 sites, about 12 Å or more from their images", "formation energy, eV per atom": {"r²SCAN": -0.64, "r²SCAN+rVV10": -0.66, "PBEsol": -0.72, "RPBE": -0.61}, "r²SCAN mean Bader charges, e": {"Ru": -0.78, "Si": 0.78}}, "traps": "In r²SCAN, the Ru vacancy binds this guest by 2.70 eV. In r²SCAN, the Si vacancy binds this guest by 2.73 eV. With vacancies in equilibrium, r²SCAN has at most about 10^-19 of the guests as interstitials at 400 °C. So a measured diffusivity would be that much lower, unless the guest moves faster with vacancies, which wasn't calculated. Such traps lower the effective diffusivity, but not the steady permeation by interstitials.", "values": {"migration barrier in all three dimensions, eV": {"static": {"r²SCAN": 0.75, "r²SCAN+rVV10": 0.73, "PBEsol": 0.5, "RPBE": 0.61}, "with zero-point energies": {"r²SCAN": 0.72, "r²SCAN+rVV10": 0.7, "PBEsol": 0.46, "RPBE": 0.57}}, "agreement": "r²SCAN, r²SCAN+rVV10, PBEsol and RPBE put the lowest static barrier from 0.50 to 0.75 eV, a spread of 33% of r²SCAN's value.", "diffusivity": {"log₁₀ D, with D in m²/s": {"100 °C": {"r²SCAN": -16.8, "r²SCAN+rVV10": -16.5, "PBEsol": -13.3, "RPBE": -14.7}, "400 °C": {"r²SCAN": -12.3, "r²SCAN+rVV10": -12.1, "PBEsol": -10.3, "RPBE": -11.1}, "800 °C": {"r²SCAN": -10.2, "r²SCAN+rVV10": -10.1, "PBEsol": -9.0, "RPBE": -9.5}}, "activation energy at 400 °C, eV": {"r²SCAN": 0.75, "r²SCAN+rVV10": 0.73, "PBEsol": 0.49, "RPBE": 0.6}, "log₁₀ D₀ at 400 °C, with D₀ in m²/s": {"r²SCAN": -6.7, "r²SCAN+rVV10": -6.7, "PBEsol": -6.7, "RPBE": -6.7}}, "log₁₀ of the permeability, in atoms m⁻¹ s⁻¹": {"under F₂": {"100 °C": {"r²SCAN": -23.7, "r²SCAN+rVV10": -23.6, "PBEsol": -24.5, "RPBE": -26.3}, "400 °C": {"r²SCAN": -5.0, "r²SCAN+rVV10": -5.0, "PBEsol": -5.4, "RPBE": -6.5}, "800 °C": {"r²SCAN": 3.7, "r²SCAN+rVV10": 3.7, "PBEsol": 3.4, "RPBE": 2.8}}, "under HF and H₂": {"100 °C": {"r²SCAN": -61.1, "r²SCAN+rVV10": -61.0, "PBEsol": -61.6, "RPBE": -62.0}, "400 °C": {"r²SCAN": -25.9, "r²SCAN+rVV10": -25.8, "PBEsol": -26.2, "RPBE": -26.4}, "800 °C": {"r²SCAN": -9.5, "r²SCAN+rVV10": -9.4, "PBEsol": -9.6, "RPBE": -9.8}}}}, "the lowest form, in r²SCAN": {"form": "The guest lies 0.75 Å from the nearest site, which is one of Si. Site with no atom of its own within 0.7 Å: Si (0.8 Å from the guest). An atom of Si (1.6 Å from the guest) lies off the sites, or shares one.", "guest's nearest atoms' distances, Å": {"Si": [1.58]}, "guest's Bader charge, e": -0.96, "guest's Bader volume, Å³": 7.9, "quanta of the guest's vibrations, meV": [37, 37, 89], "relaxation volume, Å³": 16.6, "strain energy of the fixed cell, eV": 0.18, "atoms around the guest (x y z from it, Å)": "Si 0.00 -1.58 0.00; Ru -1.58 0.81 1.58; Ru 1.58 0.81 -1.58; Ru -1.58 0.81 -1.58; Ru 1.58 0.81 1.58; Si 0.00 2.38 0.00; Si 0.00 -0.71 2.92; Si -2.92 -0.71 0.00; Si 0.00 -0.71 -2.92; Si 2.92 -0.71 0.00; Ru -1.53 -2.24 -1.53; Ru 1.53 -2.24 1.53; Ru -1.53 -2.24 1.53; Ru 1.53 -2.24 -1.53"}, "the highest saddle for travel in all three dimensions, in r²SCAN": {"on a hop in which": "the guest moves 0.94 Å", "form": "The guest lies 1.35 Å from the nearest site, which is one of Si.", "guest's nearest atoms' distances, Å": {"Si": [1.71], "Ru": [2.03, 2.03]}, "guest's Bader charge, e": -0.93, "guest's Bader volume, Å³": 7.5, "quanta of the guest's vibrations across the path, meV": [35, 70], "relaxation volume, Å³": 16.4, "strain energy of the fixed cell, eV": 0.18, "atoms around the guest (x y z from it, Å)": "Si -0.95 -1.42 0.00; Ru 0.76 0.38 -1.85; Ru 0.76 0.38 1.85; Si -0.96 2.04 0.00; Si 2.26 -1.18 0.00; Ru -2.26 0.40 1.50; Ru -2.26 0.40 -1.50; Si 2.15 1.81 0.00; Ru 0.68 -2.54 1.48; Ru 0.68 -2.54 -1.48; Si -0.79 -1.10 2.97; Si -0.79 -1.10 -2.97"}, "path": {"about": "These hops can be repeated without end, with any steps between forms that differ by under 0.35 Å, which are taken to have no barrier and aren't listed. Energies here are r²SCAN's with the quicker settings, which can be 0.1 eV or more off, over form A, which is the lowest. A form with no energy wasn't fully relaxed in DFT, and its shape may be a learned potential's.", "forms": {"A": {"energy, eV": 0.0, "form": "The guest lies 0.75 Å from the nearest site, which is one of Si. Site with no atom of its own within 0.7 Å: Si (0.8 Å from the guest). An atom of Si (1.6 Å from the guest) lies off the sites, or shares one.", "guest's nearest atoms' distances, Å": {"Si": [1.58]}}, "B": {"energy, eV": null, "form": "The guest lies 1.32 Å from the nearest site, which is one of Si.", "guest's nearest atoms' distances, Å": {"Si": [1.71], "Ru": [2.03, 2.03]}}}, "hops": [{"from": "A", "to": "B", "in which": "the guest moves 0.94 Å", "top, eV": 0.64}, {"from": "B", "to": "A", "in which": "the guest moves 0.94 Å", "top, eV": 0.64}, {"from": "A", "to": "A", "in which": "the guest moves 1.42 Å", "top, eV": 0.69}]}, "run_times": ["a perfect crystal, relaxed in r²SCAN in VASP, 4 runs (2 atoms): 43 to 171 s each on 32 vCPUs (AMD EPYC, Intel Xeon).", "a perfect crystal, relaxed in PBEsol in VASP, 3 runs (2 atoms): 35 to 61 s each on 32 vCPUs (AMD EPYC, Intel Xeon).", "a perfect crystal, relaxed in RPBE in VASP, 3 runs (2 atoms): 33 to 104 s each on 32 vCPUs (AMD EPYC, Intel Xeon).", "a perfect crystal, relaxed in r²SCAN+rVV10 in VASP, 3 runs (2 atoms): 77 to 169 s each on 32 vCPUs (AMD EPYC, Intel Xeon).", "a reference gas, relaxed in r²SCAN in VASP, with its vibrations, 3 runs (2 atoms): 197 to 355 s each on 16 vCPUs (AMD EPYC, Intel Xeon).", "a reference gas, relaxed in PBEsol in VASP, with its vibrations, 3 runs (2 atoms): 142 to 195 s each on 16 vCPUs (AMD EPYC, Intel Xeon).", "a reference gas, relaxed in RPBE in VASP, with its vibrations, 3 runs (2 atoms): 90 to 153 s each on 16 vCPUs (AMD EPYC).", "a reference gas, relaxed in r²SCAN+rVV10 in VASP, with its vibrations, 3 runs (2 atoms): 550 to 829 s each on 16 vCPUs (AMD EPYC).", "single points in r²SCAN and r²SCAN+rVV10 in VASP, with Bader charges by critic2, and r²SCAN's levels on the fine mesh, 5 runs (108 to 109 atoms): 2,589 to 3,813 s each on 32 vCPUs (AMD EPYC, Intel Xeon).", "a PBEsol single point in VASP, on the coarse mesh, 5 runs (108 to 109 atoms): 493 to 576 s each on 16 vCPUs (AMD EPYC, Intel Xeon).", "a RPBE single point in VASP, on the coarse mesh, 5 runs (108 to 109 atoms): 708 to 884 s each on 16 vCPUs (AMD EPYC).", "a search for forms and paths with the learned potential PET-OMat-S 1.0, which only proposes structures (109 atoms): 586 s on 8 vCPUs (AMD EPYC).", "a search for forms and paths with the learned potential PET-MAD-S 1.6, which only proposes structures (109 atoms): 3,322 s on 8 vCPUs (AMD EPYC).", "the choice of the next runs, with any further paths from the learned potential PET-OMat-S 1.0, 7 runs: 2 to 4 s each on 4 vCPUs (AMD EPYC, Intel Xeon).", "a r²SCAN single point in VASP, to screen a proposed structure, 7 runs (109 atoms): 312 to 524 s each on 16 vCPUs (AMD EPYC, Intel Xeon).", "a r²SCAN relaxation in VASP, with the guest's force constants (109 atoms): 1,825 s on 32 vCPUs (Intel Xeon).", "a r²SCAN search for a saddle in VASP, with the guest's force constants and a descent to its ends, 4 runs (109 atoms): 1,393 to 6,031 s each on 32 vCPUs (AMD EPYC, Intel Xeon).", "PBEsol single points in VASP, with and without spin, 2 runs (109 atoms): 1,155 to 1,178 s each on 16 vCPUs (Intel Xeon)."]}